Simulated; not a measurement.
{"formula": "Ge2B2O5", "space_group": "P1", "property": "phonon spectrum", "method": {"name": "harmonic phonons by finite displacements in r²SCAN", "program": "The DFT code for the forces and phonopy 4.13 for the dynamical matrices, with our own scripts for the force constants, their interpolation and the sums", "known_error": "In our tests of r²SCAN on insulators without moments, the highest optical frequency at Γ, without any longitudinal shift, was typically 1.3% from the measured one (91 crystals) and the entropy at 298 K 1.2% (62), with nine in ten within about 6 and 4%, but one soft polar mode was 30% too low. Those tests had phonopy's usual interpolation, and not this one, which hasn't been tested against measurement. It's least sure for the softest sound waves, which it can make too stiff or too soft, and so for the displacements, above all in layers, chains or molecules."}, "notes": ["The force constants are from frozen waves at 8 distinct wavevectors, on a superlattice that is at least 13 Å across.", "The LO–TO splitting is from Born charges and ε∞ found by perturbation theory with r²SCAN.", "The optical frequencies at Γ are without the shift of the longitudinal modes.", "The sums over the modes are given whether or not the crystal survives to each temperature, and leave out anharmonicity and thermal expansion.", "An instability between the calculated wavevectors could be missed, as could a weak one to a uniform strain.", "The Debye temperature is that of a Debye spectrum with the same mean frequency, and can lie far from the usual one, which rests on the sound waves.", "Wavevectors q are in the reciprocal axes of the conventional cell.", "The remaining notes are on the crystal's structure and ground state.", "The gap in r²SCAN is typically 20 to 30% too narrow, by our tests."], "values": {"has_imaginary_modes": false, "highest_frequency_cm-1": 1418, "optical_frequencies_at_gamma_cm-1": [91, 92, 101, 107, 112, 121, 124, 129, 136, 143, 146, 150, 157, 169, 173, 188, 194, 195, 217, 225, 234, 241, 249, 260, 280, 287, 305, 317, 321, 334, 368, 374, 384, 393, 396, 414, 434, 442, 453, 486, 504, 506, 527, 541, 556, 571, 595, 612, 615, 643, 667, 674, 685, 700, 710, 723, 749, 768, 779, 810, 844, 853, 895, 907, 929, 947, 953, 975, 994, 1024, 1026, 1095, 1119, 1130, 1288, 1318, 1345, 1367], "highest_longitudinal_frequency_at_gamma_cm-1": 1418, "frequencies_at_zone_boundary_cm-1": {"q = (0, 1/2, 0)": [28, 47, 75, 79, 91, 100, 102, 112, 119, 125, 133, 136, 142, 153, 157, 169, 177, 180, 185, 189, 208, 217, 223, 235, 240, 254, 262, 279, 289, 301, 305, 325, 340, 357, 365, 386, 392, 406, 410, 433, 445, 469, 480, 500, 517, 542, 550, 563, 579, 590, 606, 612, 644, 667, 675, 684, 702, 705, 718, 748, 767, 779, 808, 842, 866, 907, 913, 931, 951, 975, 982, 998, 1025, 1028, 1090, 1133, 1155, 1291, 1329, 1348, 1412], "q = (1/2, 1/2, 0)": [32, 71, 76, 85, 93, 103, 106, 114, 117, 123, 132, 142, 145, 157, 161, 162, 170, 176, 182, 185, 196, 211, 220, 229, 240, 249, 263, 280, 284, 299, 314, 325, 333, 362, 382, 390, 399, 411, 421, 435, 451, 471, 473, 506, 515, 540, 548, 560, 576, 590, 612, 614, 632, 661, 674, 684, 702, 709, 726, 756, 768, 777, 810, 840, 883, 905, 929, 942, 950, 955, 979, 988, 1026, 1029, 1098, 1124, 1147, 1293, 1325, 1346, 1370], "q = (0, 1/2, 1/2)": [47, 66, 76, 80, 96, 102, 108, 113, 124, 128, 135, 140, 147, 147, 154, 156, 173, 184, 188, 193, 194, 222, 224, 233, 248, 260, 267, 279, 283, 294, 311, 321, 355, 356, 366, 375, 387, 413, 425, 434, 446, 450, 463, 502, 524, 541, 551, 572, 589, 602, 611, 620, 639, 661, 671, 679, 684, 705, 717, 746, 767, 798, 824, 840, 872, 901, 915, 935, 943, 965, 982, 1006, 1030, 1050, 1064, 1129, 1141, 1293, 1347, 1360, 1381], "q = (1/2, 0, 1/2)": [52, 64, 78, 94, 96, 102, 105, 109, 115, 131, 135, 139, 145, 150, 154, 160, 174, 175, 187, 196, 204, 217, 228, 238, 239, 252, 268, 283, 289, 295, 312, 318, 340, 350, 381, 391, 401, 419, 425, 431, 445, 463, 482, 493, 504, 537, 551, 561, 576, 606, 607, 616, 634, 660, 670, 675, 693, 712, 727, 750, 770, 815, 833, 850, 871, 894, 903, 913, 933, 965, 980, 1017, 1036, 1057, 1066, 1124, 1132, 1293, 1321, 1352, 1379], "q = (1/2, 0, 0)": [54, 55, 80, 84, 104, 105, 112, 116, 118, 128, 131, 132, 141, 146, 150, 167, 173, 180, 188, 193, 212, 218, 219, 228, 244, 247, 267, 278, 285, 293, 314, 320, 333, 353, 376, 384, 396, 410, 424, 441, 455, 470, 486, 504, 511, 525, 552, 562, 568, 596, 602, 613, 642, 659, 672, 689, 700, 722, 732, 763, 769, 777, 813, 843, 869, 900, 916, 935, 949, 953, 980, 1011, 1025, 1046, 1093, 1124, 1139, 1289, 1318, 1348, 1364], "q = (0, 0, 1/2)": [63, 69, 74, 80, 87, 98, 104, 112, 117, 128, 129, 138, 140, 150, 154, 163, 166, 175, 187, 199, 202, 208, 225, 236, 239, 260, 272, 277, 282, 301, 320, 326, 339, 364, 366, 389, 402, 414, 422, 438, 447, 452, 482, 494, 513, 533, 543, 558, 587, 596, 610, 622, 644, 663, 669, 686, 693, 708, 717, 748, 768, 801, 820, 844, 868, 894, 906, 928, 952, 961, 980, 1000, 1033, 1066, 1080, 1120, 1127, 1291, 1325, 1364, 1384], "q = (1/2, 1/2, 1/2)": [66, 69, 72, 89, 92, 107, 110, 115, 123, 127, 136, 142, 146, 146, 157, 158, 165, 179, 180, 187, 197, 210, 215, 230, 242, 252, 257, 280, 283, 305, 320, 324, 342, 363, 376, 394, 402, 415, 429, 433, 449, 451, 471, 486, 516, 547, 555, 564, 590, 599, 607, 613, 639, 663, 666, 676, 685, 704, 726, 748, 769, 814, 818, 852, 879, 898, 907, 920, 941, 962, 978, 1014, 1033, 1052, 1068, 1122, 1143, 1299, 1329, 1349, 1367]}, "dispersion_cm-1": {"(ζ, 0, 0)": {"ζ = 0": [0, 0, 0, 91, 93, 102, 108, 115, 121, 128, 130, 137, 145, 147, 150, 161, 171, 175, 192, 194, 202, 220, 228, 235, 242, 249, 263, 283, 287, 312, 318, 322, 336, 368, 383, 384, 393, 405, 422, 435, 451, 458, 487, 504, 511, 528, 542, 559, 571, 596, 612, 615, 644, 668, 674, 686, 706, 710, 728, 758, 769, 780, 810, 851, 866, 899, 911, 931, 948, 962, 980, 1013, 1026, 1046, 1097, 1122, 1141, 1288, 1319, 1348, 1368], "ζ = 1/4*": [30, 48, 57, 88, 99, 103, 108, 115, 118, 129, 131, 137, 142, 145, 151, 163, 174, 176, 190, 193, 204, 220, 227, 234, 243, 249, 262, 276, 289, 306, 313, 321, 332, 366, 377, 386, 393, 406, 427, 435, 451, 468, 485, 504, 513, 527, 545, 561, 568, 596, 606, 615, 643, 663, 674, 687, 703, 717, 731, 761, 769, 779, 811, 847, 867, 899, 914, 933, 948, 958, 980, 1012, 1025, 1046, 1095, 1123, 1140, 1288, 1318, 1348, 1366], "ζ = 1/2": [54, 55, 80, 84, 104, 105, 112, 116, 118, 128, 131, 132, 141, 146, 150, 167, 173, 180, 188, 193, 212, 218, 219, 228, 244, 247, 267, 278, 285, 293, 314, 320, 333, 353, 376, 384, 396, 410, 424, 441, 455, 470, 486, 504, 511, 525, 552, 562, 568, 596, 602, 613, 642, 659, 672, 689, 700, 722, 732, 763, 769, 777, 813, 843, 869, 900, 916, 935, 949, 953, 980, 1011, 1025, 1046, 1093, 1124, 1139, 1289, 1318, 1348, 1364]}, "(0, ζ, 0)": {"ζ = 0": [0, 0, 0, 92, 94, 101, 107, 112, 122, 125, 130, 138, 144, 146, 150, 157, 169, 173, 190, 195, 199, 218, 225, 235, 241, 256, 261, 284, 288, 308, 321, 322, 342, 368, 376, 384, 393, 405, 417, 438, 449, 453, 487, 504, 507, 527, 541, 557, 573, 596, 612, 616, 644, 667, 674, 685, 701, 710, 725, 750, 769, 780, 810, 844, 855, 904, 909, 932, 950, 967, 981, 1004, 1026, 1027, 1095, 1127, 1159, 1289, 1326, 1351, 1416], "ζ = 1/4*": [20, 35, 52, 82, 94, 103, 105, 113, 121, 124, 129, 137, 144, 150, 154, 162, 173, 177, 188, 194, 203, 214, 227, 233, 241, 254, 263, 281, 289, 304, 312, 324, 341, 364, 370, 384, 391, 407, 410, 437, 447, 461, 483, 503, 512, 534, 545, 562, 575, 595, 608, 614, 644, 668, 674, 685, 702, 707, 721, 749, 768, 779, 809, 843, 861, 907, 910, 931, 951, 970, 981, 1002, 1025, 1027, 1093, 1130, 1157, 1290, 1327, 1349, 1414], "ζ = 1/2": [28, 47, 75, 79, 91, 100, 102, 112, 119, 125, 133, 136, 142, 153, 157, 169, 177, 180, 185, 189, 208, 217, 223, 235, 240, 254, 262, 279, 289, 301, 305, 325, 340, 357, 365, 386, 392, 406, 410, 433, 445, 469, 480, 500, 517, 542, 550, 563, 579, 590, 606, 612, 644, 667, 675, 684, 702, 705, 718, 748, 767, 779, 808, 842, 866, 907, 913, 931, 951, 975, 982, 998, 1025, 1028, 1090, 1133, 1155, 1291, 1329, 1348, 1412]}, "(0, 0, ζ)": {"ζ = 0": [0, 0, 0, 91, 93, 104, 109, 116, 122, 125, 129, 137, 144, 146, 151, 157, 170, 173, 189, 194, 199, 219, 228, 234, 241, 260, 264, 280, 288, 311, 320, 323, 337, 368, 375, 385, 394, 399, 417, 439, 448, 459, 494, 506, 508, 527, 541, 556, 574, 598, 612, 620, 644, 669, 674, 685, 701, 711, 723, 750, 768, 779, 811, 849, 853, 895, 912, 943, 951, 971, 990, 997, 1024, 1043, 1096, 1121, 1130, 1290, 1326, 1355, 1389], "ζ = 1/4*": [35, 43, 61, 86, 93, 102, 108, 111, 122, 126, 130, 136, 144, 148, 151, 160, 169, 175, 188, 194, 201, 214, 225, 236, 240, 259, 270, 279, 285, 306, 318, 326, 338, 365, 372, 386, 398, 409, 420, 438, 445, 458, 486, 503, 508, 530, 543, 554, 581, 598, 611, 620, 646, 663, 673, 685, 698, 708, 719, 748, 770, 791, 815, 846, 861, 894, 909, 936, 952, 966, 983, 1000, 1029, 1051, 1091, 1120, 1128, 1290, 1326, 1359, 1387], "ζ = 1/2": [63, 69, 74, 80, 87, 98, 104, 112, 117, 128, 129, 138, 140, 150, 154, 163, 166, 175, 187, 199, 202, 208, 225, 236, 239, 260, 272, 277, 282, 301, 320, 326, 339, 364, 366, 389, 402, 414, 422, 438, 447, 452, 482, 494, 513, 533, 543, 558, 587, 596, 610, 622, 644, 663, 669, 686, 693, 708, 717, 748, 768, 801, 820, 844, 868, 894, 906, 928, 952, 961, 980, 1000, 1033, 1066, 1080, 1120, 1127, 1291, 1325, 1364, 1384]}}, "density_of_states": {"bin_width_cm-1": 100, "percent_of_modes": [6, 19, 11, 9, 8, 8, 9, 6, 5, 7, 5, 2, 1, 4, 0]}, "mean_frequency_cm-1": 522, "mean_frequency_by_element_cm-1": {"Ge": 171, "B": 863, "O": 526}, "debye_temperature_of_the_mean_frequency_K": 1001, "widest_gap_cm-1": 130, "branch_groups": [{"branches": 52, "range_cm-1": [0, 622], "kinetic_energy_percent": {"O": 58, "Ge": 34}}, {"branches": 7, "range_cm-1": [632, 732], "kinetic_energy_percent": {"O": 68, "B": 31}}, {"branches": 6, "range_cm-1": [746, 883], "kinetic_energy_percent": {"O": 64, "B": 36}}, {"branches": 7, "range_cm-1": [892, 1017], "kinetic_energy_percent": {"B": 54, "O": 46}}, {"branches": 3, "range_cm-1": [1024, 1098], "kinetic_energy_percent": {"B": 72, "O": 28}}, {"branches": 2, "range_cm-1": [1118, 1158], "kinetic_energy_percent": {"B": 50, "O": 49}}, {"branches": 1, "range_cm-1": [1288, 1299], "kinetic_energy_percent": {"B": 72, "O": 28}}, {"branches": 3, "range_cm-1": [1317, 1418], "kinetic_energy_percent": {"B": 72, "O": 28}}], "zero_point_energy_meV_per_atom": 97.1, "vibrational_free_energy_meV_per_atom": {"50 K": 97, "100 K": 95, "200 K": 88, "298 K": 74, "600 K": 3, "1000 K": -142}, "vibrational_entropy_J_per_K_mol_atoms": {"50 K": 1.2, "100 K": 4.3, "200 K": 10.4, "298 K": 15.9, "600 K": 28.9, "1000 K": 40.3}, "isochoric_heat_capacity_J_per_K_mol_atoms": {"50 K": 2.6, "100 K": 6.4, "200 K": 11.8, "298 K": 15.5, "600 K": 21.2, "1000 K": 23.4}, "isochoric_specific_heat_at_298_K_J_per_g_K": 0.566, "mean_on_site_force_constant_N_per_m": {"Ge": 174, "B": 545, "O": 342}, "rms_displacement_along_one_axis_at_298_K_Å": {"Ge": 0.093, "B": 0.085, "O": 0.096}, "rms_displacement_along_one_axis_at_0_K_Å": {"Ge": 0.043, "B": 0.052, "O": 0.056}, "rms_displacement_by_axis_at_298_K_Å": {"Ge": {"a": 0.095, "b": 0.096, "c": 0.085}, "B": {"a": 0.087, "b": 0.09, "c": 0.075}, "O": {"a": 0.1, "b": 0.101, "c": 0.083}}}, "structure": {"cell": {"a": 6.598, "b": 7.088, "c": 7.686, "alpha": 76.7, "beta": 77.34, "gamma": 72.99}, "sites": [["Ge", "1a", 0, 0, 0], ["Ge", "1a", 0.0089, 0.0048, 0.5608], ["Ge", "1a", 0.1964, 0.4767, 0.3283], ["Ge", "1a", 0.5742, 0.9686, 0.8607], ["Ge", "1a", 0.6972, 0.4609, 0.6096], ["Ge", "1a", 0.7679, 0.4244, 0.1838], ["B", "1a", 0.0496, 0.6087, 0.7993], ["B", "1a", 0.1962, 0.2749, 0.699], ["B", "1a", 0.2046, 0.3166, 0.0078], ["B", "1a", 0.5095, 0.8182, 0.4039], ["B", "1a", 0.5388, 0.1186, 0.1699], ["B", "1a", 0.5529, 0.1175, 0.4889], ["O", "1a", 0.0129, 0.235, 0.0799], ["O", "1a", 0.0551, 0.1361, 0.7403], ["O", "1a", 0.0743, 0.4855, 0.6781], ["O", "1a", 0.1238, 0.5327, 0.96], ["O", "1a", 0.3227, 0.229, 0.8467], ["O", "1a", 0.3331, 0.2558, 0.521], ["O", "1a", 0.3383, 0.2793, 0.1468], ["O", "1a", 0.4924, 0.9245, 0.2339], ["O", "1a", 0.5086, 0.62, 0.4498], ["O", "1a", 0.542, 0.9111, 0.531], ["O", "1a", 0.6438, 0.1731, 0.2977], ["O", "1a", 0.6868, 0.1083, 0.9946], ["O", "1a", 0.686, 0.139, 0.6125], ["O", "1a", 0.9134, 0.4036, 0.3877], ["O", "1a", 0.9455, 0.8077, 0.7632]], "relaxed_in": "r²SCAN", "starting_structure": "a guess, made by putting other elements into another crystal's structure, and relaxing or resizing it with learned potentials"}, "ground_state": {"method": "r²SCAN", "program": "dft", "energy_above_hull_meV_per_atom": 100, "magnetic_order": "none"}, "notes_on_the_results": {"notes": ["For the interpolation, each force constant, apart from the dipoles' part, which is summed by Ewald's method, is shared among its pair's periodic images, with weights that fall as the seventh power of their distance, and the shares are then adjusted to meet Born and Huang's conditions of rotational invariance and zero stress. That leaves the modes at the superlattice's own wavevectors as they were calculated.", "The zone's boundary is listed only where a wave doubles the cell. The softest mode there has 62% of its kinetic energy on Ge and 31% on O, and moves the atoms mostly along a.", "The dispersion's lines are in the reciprocal axes of the conventional cell, and run from Γ up to the wave that doubles the primitive cell. A point with * is interpolated, which is least sure for the lowest branches, and can make a real mode imaginary, or an imaginary one real. At ζ = 0 the longitudinal modes have their shift for that direction."]}, "run_times": {"this_property": ["r²SCAN single point, 163 runs (27 atoms, 32 k-points): 11 to 18 s each on 4 vCPUs (AMD EPYC), summing to 35 min.", "r²SCAN single point, 567 runs (54 atoms, 16 k-points): 7 to 54 s each on 16 vCPUs, summing to 1.7 h.", "r²SCAN DFPT permittivity and Born charges with their ground state (27 atoms, 36 k-points, further k-points of its own for the field's response): 39 s on 16 vCPUs (Intel Xeon).", "phonopy, phonon spectrum and thermal properties from given force constants (27 atoms): 17 s on 4 vCPUs (AMD EPYC).", "phonopy, phonon spectrum and thermal properties from given force constants (27 atoms): 2.2 min on 1 vCPU (Intel Xeon).", "phonopy, phonon density of states from given force constants (27 atoms): 46 s on 1 vCPU (Intel Xeon).", "phonopy, phonon dispersion from given force constants (27 atoms): 1 s on 1 vCPU (Intel Xeon).", "Together these used 29 vCPU-hours."]}}